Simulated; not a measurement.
{"property": "wetting of a surface by a metal: the energies of its first pseudomorphic layers", "metal": "Ag", "substrate": "Rh(111)", "series": ["Whole layers on Rh(111), by the metal", "Whole layers of Ag, by the substrate"], "slab": "The slab was cut from the bulk crystal, and its lowest 2 atoms are held. Its cell has 8 atoms.", "method": "Plane-wave PAW DFT, with a dipole correction, a 18×18 k-mesh and 0.15 eV of Gaussian smearing, from which the energies are extrapolated to none. r²SCAN+rVV10 (cutoff 450 eV) chose the structures. PBEsol (420 eV), rev-vdW-DF2 (420 eV) and RPBE (420 eV) relaxed those again wherever they give a value, with no wider search. Each of these has its own lattice constant. In the DFT code each final energy had a search for lower electronic states with collinear spins, which doesn't try every magnetic order. There is no spin–orbit, zero-point or thermal term, and no vibrations were calculated. The free atom is in each method's lowest state, which needn't be the real atom's.", "search": "Each layer has one atom in the face's smallest cell. It was relaxed from each deep hollow of the best stack so far. Each method then relaxed the best again from a shifted start with no symmetry, while the other places may be saddles. The buried layer began as the first, with its atom and the substrate's top one swapped. The face's smallest cell allows nothing with a longer period, such as a slightly denser or looser layer, a dislocation, a ripple, or an alloy or antiferromagnetic order within a layer, any of which could lie lower. The clean face is unreconstructed too, which favours wetting where the real one reconstructs.", "definitions": "A layer's energy is the best stack's with it less the best without it, for each atom, over the unstrained bulk metal. If the first is negative, a whole layer is lower than large islands on this bare surface, so the metal wets it in equilibrium. If it's positive, this pseudomorphic layer alone doesn't wet.", "known_errors": "This method missed our own mark against measurements. In r²SCAN+rVV10 the first layer's sign gave the observed growth in 29 of 35 pairs, and wrongly said 'wets' in 1 and 'does not wet' in 5, while guessing that metals alone are wetted gets 29. Most of the latter misses are cobalt's. Real growth needn't be in equilibrium, and no nitride or carbide was among those pairs. On twelve of their own faces, metals' layers, which should be zero, were within 0.04 eV of it (about 1% of their cohesive energies). The smallest cell can hold a layer that isn't stable. Growing a stack layer by layer can miss a lower one. ", "doubts": ["Some of these results are doubtful; see the notes after them."], "layers'_energies_over_the_bulk_metal_eV": {"layer 1": {"r²SCAN+rVV10": -0.2, "PBEsol": -0.21, "rev-vdW-DF2": -0.2, "RPBE": -0.14}, "layer 2": {"r²SCAN+rVV10": 0.09, "PBEsol": 0.09, "rev-vdW-DF2": 0.1, "RPBE": 0.13}, "layer 3": {"r²SCAN+rVV10": 0.14, "PBEsol": 0.13, "rev-vdW-DF2": 0.13, "RPBE": 0.17}}, "agreement_on_the_sign": {"layer 1": "all 4 methods agree", "layer 2": "all 4 methods agree", "layer 3": "all 4 methods agree"}, "first_layer's_change_of_the_surface_energy_J_per_m2": {"r²SCAN+rVV10": -0.51, "PBEsol": -0.54, "rev-vdW-DF2": -0.51, "RPBE": -0.35}, "first_layer's_binding_against_free_atoms_eV": {"r²SCAN+rVV10": 3.37, "PBEsol": 3.3, "rev-vdW-DF2": 2.97, "RPBE": 2.16}, "first_layer_buried_under_the_substrate's_top_layer_over_lying_on_it_eV": {"r²SCAN+rVV10": 0.71, "PBEsol": 0.78, "rev-vdW-DF2": 0.76, "RPBE": 0.71}, "free_atom's_unpaired_electrons": {"r²SCAN+rVV10": 1.0, "PBEsol": 1.0, "rev-vdW-DF2": 1.0, "RPBE": 1.0}, "bulk_metal_cohesive_energy_eV": {"r²SCAN+rVV10": 3.17, "PBEsol": 3.09, "rev-vdW-DF2": 2.77, "RPBE": 2.02}, "in_r²SCAN+rVV10": {"surface_cell_ang": [[2.679, 0.0], [1.339, 2.32]], "bulk_metal": "fcc, with a = 4.077 Å", "principal_strains_of_the_layers_percent": {"against its own fcc (111)": [-7.1, -7.1]}, "clean_slab": {"work_function_eV": 5.24}, "with 1 layer": {"neighbours_beneath_from_the_first_layer_up": ["3 Rh at 2.86 Å, and straight above Rh at a depth of 6.74 Å"], "top_layer's_other_places_over_this_one_eV": {"3 Rh at 2.87 Å, and straight above Rh at a depth of 4.56 Å": 0.02}, "bader_charges_from_the_first_layer_up_e": [0.01], "Hirshfeld_moments_from_the_first_layer_up_muB": [0.0], "top_layer's_d_band_centre_within_-10_to_8_eV_of_the_Fermi_level_eV": -4.44, "work_function_eV": 4.82, "atoms_ang": ["Rh 1.339 0.773 2.000", "Rh 2.679 1.547 4.187", "Rh 0.002 0.000 6.351", "Rh 1.343 0.774 8.550", "Rh 2.684 1.548 10.737", "Rh 0.007 0.001 12.928", "Rh 1.347 0.774 15.110", "Rh 2.687 1.547 17.264", "Ag 4.027 2.320 19.667"]}, "with 2 layers": {"neighbours_beneath_from_the_first_layer_up": ["2 Rh at 2.84 Å and 1 Rh at 2.85 Å, and straight above Rh at a depth of 6.73 Å", "2 Ag at 2.94 Å and 1 Ag at 2.95 Å, and straight above Rh at a depth of 7.05 Å"], "top_layer's_other_places_over_this_one_eV": {"1 Ag at 2.94 Å and 2 Ag at 2.95 Å, and straight above Rh at a depth of 4.90 Å": 0.0}, "bader_charges_from_the_first_layer_up_e": [0.04, -0.01], "Hirshfeld_moments_from_the_first_layer_up_muB": [0.0, 0.0], "top_layer's_d_band_centre_within_-10_to_8_eV_of_the_Fermi_level_eV": -4.66, "work_function_eV": 4.78, "atoms_ang": ["Rh 1.339 0.773 2.000", "Rh 2.679 1.547 4.187", "Rh 0.001 0.000 6.354", "Rh 1.342 0.774 8.552", "Rh 2.683 1.547 10.740", "Rh 0.006 0.000 12.930", "Rh 1.346 0.774 15.113", "Rh 2.687 1.547 17.268", "Ag 4.033 2.321 19.656", "Ag 5.379 3.095 22.159"]}, "with 3 layers": {"neighbours_beneath_from_the_first_layer_up": ["1 Rh at 2.84 Å and 2 Rh at 2.85 Å, and straight above Rh at a depth of 6.73 Å", "1 Ag at 2.92 Å and 2 Ag at 2.93 Å, and straight above Rh at a depth of 7.03 Å", "2 Ag at 2.96 Å and 1 Ag at 2.97 Å, and straight above Rh at a depth of 7.40 Å"], "top_layer's_other_places_over_this_one_eV": {"1 Ag at 2.96 Å and 2 Ag at 2.97 Å, and straight above Ag at a depth of 5.02 Å": 0.0}, "bader_charges_from_the_first_layer_up_e": [0.03, 0.02, -0.02], "Hirshfeld_moments_from_the_first_layer_up_muB": [0.0, 0.0, 0.0], "top_layer's_d_band_centre_within_-10_to_8_eV_of_the_Fermi_level_eV": -4.65, "work_function_eV": 4.82, "atoms_ang": ["Rh 1.339 0.773 2.000", "Rh 2.679 1.547 4.187", "Rh 0.002 -0.001 6.355", "Rh 1.344 0.772 8.554", "Rh 2.686 1.544 10.741", "Rh 0.010 -0.003 12.931", "Rh 1.352 0.770 15.115", "Rh 2.693 1.543 17.272", "Ag 4.042 2.315 19.664", "Ag 5.398 3.087 22.148", "Ag 6.743 3.861 24.675"]}, "with the buried layer": {"top_atoms_ang": ["Rh 0.000 0.000 12.925", "Rh 1.340 0.773 15.078", "Ag 2.680 1.546 17.474", "Rh 4.019 2.319 19.846"]}}, "notes_on_the_results": {"doubts": ["The clean slab is magnetic in r²SCAN+rVV10, which may be an artefact, and the energies there include whatever of that magnetism the metal quenches."]}, "run_times": ["r²SCAN+rVV10 relaxation of a bulk metal in the DFT code, 2 runs (1 atoms): 8 to 9 s each on 8 vCPUs (AMD EPYC).", "r²SCAN+rVV10 relaxation of a clean slab (8 atoms): 145 s on 16 vCPUs (AMD EPYC).", "r²SCAN+rVV10 relaxation of whole layers, with the search for lower states, in the DFT code, 8 runs (9 to 11 atoms): 451 to 1,978 s each on 8 vCPUs (AMD EPYC, Intel Xeon).", "r²SCAN+rVV10 relaxation of whole layers from a shifted start, with no symmetry, in the DFT code, 4 runs (9 to 11 atoms): 106 to 312 s each on 8 vCPUs (AMD EPYC).", "PBEsol relaxation of a bulk metal in the DFT code, 2 runs (1 atoms): 8 s each on 8 vCPUs (AMD EPYC).", "PBEsol relaxation of a clean slab (8 atoms): 5 s on 16 vCPUs (AMD EPYC).", "PBEsol relaxation of whole layers, with the search for lower states, in the DFT code, 4 runs (9 to 11 atoms): 124 to 373 s each on 8 vCPUs (AMD EPYC).", "PBEsol relaxation of whole layers from a shifted start, with no symmetry, in the DFT code, 4 runs (9 to 11 atoms): 27 to 133 s each on 8 vCPUs (AMD EPYC).", "rev-vdW-DF2 relaxation of a bulk metal in the DFT code, 2 runs (1 atoms): 6 to 8 s each on 8 vCPUs (AMD EPYC).", "rev-vdW-DF2 relaxation of a clean slab (8 atoms): 6 s on 16 vCPUs (AMD EPYC).", "rev-vdW-DF2 relaxation of whole layers, with the search for lower states, in the DFT code, 4 runs (9 to 11 atoms): 131 to 247 s each on 8 vCPUs (AMD EPYC).", "rev-vdW-DF2 relaxation of whole layers from a shifted start, with no symmetry, in the DFT code, 4 runs (9 to 11 atoms): 31 to 78 s each on 8 vCPUs (AMD EPYC).", "RPBE relaxation of a bulk metal in the DFT code, 2 runs (1 atoms): 8 s each on 8 vCPUs (AMD EPYC).", "RPBE relaxation of a clean slab (8 atoms): 5 s on 16 vCPUs (AMD EPYC).", "RPBE relaxation of whole layers, with the search for lower states, in the DFT code, 4 runs (9 to 11 atoms): 115 to 252 s each on 8 vCPUs (AMD EPYC).", "RPBE relaxation of whole layers from a shifted start, with no symmetry, in the DFT code, 4 runs (9 to 11 atoms): 34 to 66 s each on 8 vCPUs (AMD EPYC).", "r²SCAN+rVV10 single point of a clean slab, with the search for lower states, in the DFT code (8 atoms): 157 s on 16 vCPUs (AMD EPYC).", "r²SCAN+rVV10 states of a free atom in the DFT code (1 atoms): 28 s on 8 vCPUs (AMD EPYC).", "PBEsol single point of a clean slab, with the search for lower states, in the DFT code (8 atoms): 37 s on 16 vCPUs (AMD EPYC).", "PBEsol states of a free atom in the DFT code (1 atoms): 9 s on 8 vCPUs (AMD EPYC).", "rev-vdW-DF2 single point of a clean slab, with the search for lower states, in the DFT code (8 atoms): 48 s on 16 vCPUs (AMD EPYC).", "rev-vdW-DF2 states of a free atom in the DFT code (1 atoms): 23 s on 8 vCPUs (AMD EPYC).", "RPBE single point of a clean slab, with the search for lower states, in the DFT code (8 atoms): 50 s on 16 vCPUs (AMD EPYC).", "RPBE states of a free atom in the DFT code (1 atoms): 10 s on 8 vCPUs (AMD EPYC)."]}